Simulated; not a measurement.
{"property": "nucleation of a metal on a surface: a small cluster, flat against heaped", "metal": "Sn", "atoms": 3, "substrate": "bare α-Al₂O₃(0001)", "series": ["Sn clusters on bare α-Al₂O₃(0001), by the number of atoms", "Clusters of 3 atoms on bare α-Al₂O₃(0001), by the metal", "Clusters of 3 Sn atoms, by the substrate"], "slab": "The slab was cut from the bulk crystal, with 4 Al–O₃–Al layers, of which the lowest is held. Its back is bare and relaxed. Its cell has 140 atoms.", "method": "Plane-wave PAW DFT, with a dipole correction, a 2×2 k-mesh and 0.03 eV of Gaussian smearing, from which the energies are extrapolated to none. r²SCAN+rVV10 (cutoff 570 eV) chose the structures. PBEsol (510 eV) and rev-vdW-DF2 (510 eV) relaxed those again wherever they give a value, with no wider search. All are on r²SCAN+rVV10's lattice. In the DFT code each final energy had a search for lower electronic states with collinear spins, which doesn't try every magnetic order. There is no spin–orbit, zero-point or thermal term, and no vibrations were calculated. The free atom is in each method's lowest state, which needn't be the real atom's.", "search": "The learned potentials PET-MAD-S v1.6.0 and PET-OMat-S v1.0.0 (with D3) and a third one relaxed 370 random, grown and altered starts, and any that split or came within 4.3 Å of its periodic image was dropped. r²SCAN+rVV10 at 450 eV on a 1×1 k-mesh shifted off Γ began to relax 18 of their low structures, and went on with 7, of which 2 had the full settings. A potential also chose some of the relaxations' steps, but every structure here ends on DFT's own forces (at most 0.06 eV/Å, or 0.08 in the other relaxed methods).", "definitions": "A cluster is heaped if an atom sits on top of others, or stands over 1.2 Å above one and clearly further from the slab, so an upright one counts. Any other is called flat, and can be tilted, puckered or even three-dimensional. Either may be a saddle. One under which a bond of the slab has parted counts apart, as reacted. Reactions, alloying and defects weren't searched for. But for their difference, the energies are of the lower of flat and heaped, and a positive binding is a gain.", "known_errors": "This method missed our own marks against measurements. In r²SCAN+rVV10, dimers' binding on metals had a median error of 47% (0.09 eV; always guessing the measured median gives 34%), too strong in 6 of 14, with the right sign in 10 of 11 changes over 0.1 eV. Lone atoms' binding, nearly all on metals, had a median error of 26% (0.53 eV; always guessing the measured median gives 15%), too strong in 21 of 26, with the right sign in 48 of 62 changes over 0.1 eV. Whether the flat cluster of six is the lower gave the observed wetting in 50 of 59 pairs, and wrongly said 'wets' in 9 and 'does not wet' in 0, while guessing that metals alone are wetted gets 50. No nitride, silica or passivated face was among these. A search of twice the effort from another seed, on 25 random pairs of this sort, ended over 0.1 eV lower for 8 of 129 structures and as much higher for 1 (by at most 1.2 eV, or 11% of that one's binding against free atoms). It found 6 forms that the first hadn't, and missed 3. With a denser mesh (and a metal one layer thicker) or a wider sheet, the binding per atom of 12 clusters of four against free atoms moved by at most 0.09 eV (2%). Heaped less flat moved by at most 0.11 eV (10% of its mean size), but for one case whose new search missed the lowest heap, by 2.0 eV.", "doubts": ["Some of these results are doubtful; see the notes after them."], "energies_eV": {"heaped less flat, for the whole cluster (positive if flat is lower)": {"r²SCAN+rVV10": 1.2, "PBEsol": 1.1, "rev-vdW-DF2": 1.16}, "binding per atom, against lone adatoms": {"r²SCAN+rVV10": 0.97, "PBEsol": 0.97, "rev-vdW-DF2": 0.87}, "binding of the last atom, against a lone adatom": {"r²SCAN+rVV10": 1.81, "PBEsol": 1.82, "rev-vdW-DF2": 1.64}, "binding per atom, against free atoms": {"r²SCAN+rVV10": 2.89, "PBEsol": 2.98, "rev-vdW-DF2": 2.86}}, "agreement_on_the_sign": {"heaped less flat, for the whole cluster (positive if flat is lower)": "all 3 methods agree", "binding per atom, against lone adatoms": "all 3 methods agree"}, "structures_in_r²SCAN+rVV10": {"surface_cell_ang": [[12.58, 0.0], [-6.29, 10.89]], "flat": {"shape": "planar", "raised_atoms": 0, "distances_between_neighbours_ang": [3.09, 3.09, 3.09], "each_atom's_nearest_in_the_slab_ang": ["O 2.30", "O 2.30", "O 2.30"], "heights_over_the_clean_slab's_highest_atom_but_H_ang": [2.08, 2.08, 2.08], "largest_move_of_a_slab_atom_but_H_ang": 0.37, "bader_charge_e": 0.39, "atoms'_Hirshfeld_moments_muB": [0.0, 0.0, 0.0], "moment_of_the_cell_muB": 0.0, "highest_filled_and_lowest_empty_level_on_the_mesh_from_the_vacuum_eV": [-4.73, -3.12], "binding_within_the_cluster_lifted_off_and_frozen_eV": 5.24, "binding_of_that_frozen_cluster_to_the_slab_eV": 3.43, "distance_to_its_periodic_image_ang": 9.9, "atoms_from_its_middle_ang": ["Sn -1.02 1.47 0.00", "Sn -0.76 -1.62 0.00", "Sn 1.78 0.15 0.00"], "nearest_slab_atoms_ang": ["O 1.51 -0.43 -2.21", "O -0.38 1.53 -2.21", "O -1.13 -1.09 -2.21", "Al 1.80 -2.12 -1.71", "Al 0.93 2.62 -1.71", "Al -2.73 -0.50 -1.71", "O 0.51 -3.10 -2.26", "O -2.94 1.11 -2.26", "O 2.43 1.99 -2.26", "O -2.05 -3.52 -2.23", "O -2.02 3.53 -2.23", "O 4.07 -0.02 -2.23"]}, "heaped": {"shape": "planar", "raised_atoms": 1, "distances_between_neighbours_ang": [2.67, 2.93, 2.93], "each_atom's_nearest_in_the_slab_ang": ["Al 2.73", "O 4.83", "O 2.18"], "heights_over_the_clean_slab's_highest_atom_but_H_ang": [3.14, 4.81, 1.96], "largest_move_of_a_slab_atom_but_H_ang": 0.45, "bader_charge_e": 0.01, "atoms'_Hirshfeld_moments_muB": [0.0, 0.0, 0.0], "moment_of_the_cell_muB": 0.0, "highest_filled_and_lowest_empty_level_on_the_mesh_from_the_vacuum_eV": [-5.11, -3.6], "binding_within_the_cluster_lifted_off_and_frozen_eV": 5.56, "binding_of_that_frozen_cluster_to_the_slab_eV": 1.91, "distance_to_its_periodic_image_ang": 10.1, "atoms_from_its_middle_ang": ["Sn -1.46 0.61 -0.16", "Sn 0.38 -0.36 1.50", "Sn 1.08 -0.24 -1.34"], "nearest_slab_atoms_ang": ["O 0.25 0.34 -3.28", "Al -1.41 0.94 -2.87", "O 1.89 -1.70 -3.51", "Al 3.20 -0.67 -3.07", "O 2.89 0.97 -3.48", "O -0.66 -2.10 -3.44"]}}, "lone_adatom": {"binding_against_the_free_atom_eV": {"r²SCAN+rVV10": 1.92, "PBEsol": 2.01, "rev-vdW-DF2": 1.99}, "in_r²SCAN+rVV10": {"each_atom's_nearest_in_the_slab_ang": ["O 2.16"], "heights_over_the_clean_slab's_highest_atom_but_H_ang": [1.84], "largest_move_of_a_slab_atom_but_H_ang": 0.4, "bader_charge_e": 0.2, "atoms'_Hirshfeld_moments_muB": [0.0], "moment_of_the_cell_muB": 0.0, "highest_filled_and_lowest_empty_level_on_the_mesh_from_the_vacuum_eV": [-4.58, -3.13]}}, "free_atom's_unpaired_electrons": {"r²SCAN+rVV10": 2.0, "PBEsol": 2.0, "rev-vdW-DF2": 2.0, "HSE06+D3(BJ)": 2.0}, "clean_slab_in_r²SCAN+rVV10": {"band_edges_from_the_vacuum_on_a_3x3_mesh_through_Gamma_eV": [-6.64, -1.28]}, "other_runs": "Those of the lone adatom, the clean slab and the other references are in this pair's record of two atoms, and each smaller cluster's in its own.", "notes_on_the_results": {"doubts": ["The program questioned the state or energy of the free atom in PBEsol (fractionally_occupied_shell) and the free atom in rev-vdW-DF2 (fractionally_occupied_shell)."]}, "run_times": ["relaxations with a learned potential, and not DFT, 4 runs (143 atoms): 1 to 18 s each on one shared H100.", "search for a cluster's structures on the learned potential PET-MAD-S v1.6.0 (143 atoms): 886 s on 8 vCPUs (AMD EPYC).", "search for a cluster's structures on the learned potential PET-OMat-S v1.0.0 (143 atoms): 846 s on 8 vCPUs (AMD EPYC).", "r²SCAN+rVV10 points of a first look at a cluster, in the DFT code, 10 runs (143 atoms): 90 to 576 s each on 8 vCPUs (AMD EPYC, AMD EPYC 9755, Intel Xeon).", "r²SCAN+rVV10 points of a first look at a cluster (first steps chosen on PET-MAD-S v1.6.0, corrected to them), in the DFT code, 6 runs (143 atoms): 124 to 314 s each on 8 vCPUs (AMD EPYC, AMD EPYC 9755, Intel Xeon).", "r²SCAN+rVV10 points of a first look at a cluster (first steps chosen on PET-OMat-S v1.0.0, corrected to them), in the DFT code, 2 runs (143 atoms): 105 to 123 s each on 8 vCPUs (AMD EPYC, Intel Xeon).", "r²SCAN+rVV10 points that relax a cluster (first steps chosen on PET-OMat-S v1.0.0, corrected to them), in the DFT code (143 atoms): 159 s on 8 vCPUs (AMD EPYC 9755).", "r²SCAN+rVV10 points that relax a cluster (first steps chosen on PET-MAD-S v1.6.0, corrected to them), in the DFT code, 3 runs (143 atoms): 165 to 848 s each on 8 vCPUs (AMD EPYC 9755, Intel Xeon).", "r²SCAN+rVV10 points that relax a cluster, in the DFT code, 3 runs (143 atoms): 77 to 1,459 s each on 8 vCPUs (Intel Xeon).", "r²SCAN+rVV10 points that relax a cluster, with the search for lower states (first steps chosen on PET-OMat-S v1.0.0, corrected to them), in the DFT code (143 atoms): 269 s on 16 vCPUs (AMD EPYC).", "r²SCAN+rVV10 points that relax a cluster, with the search for lower states, in the DFT code (143 atoms): 531 s on 16 vCPUs (Intel Xeon 6975P-C).", "PBEsol points that relax a cluster, with the search for lower states (first steps chosen on PET-OMat-S v1.0.0, corrected to them), in the DFT code (143 atoms): 144 s on 16 vCPUs (AMD EPYC).", "rev-vdW-DF2 points that relax a cluster, with the search for lower states (first steps chosen on PET-OMat-S v1.0.0, corrected to them), in the DFT code (143 atoms): 169 s on 16 vCPUs (Intel Xeon 6975P-C).", "r²SCAN+rVV10 single points of a cluster lifted off its slab, with the search for lower states, in the DFT code, 2 runs (3 atoms): 136 to 218 s each on 8 vCPUs (AMD EPYC, AMD EPYC 9755).", "PBEsol points that relax a cluster, with the search for lower states, in the DFT code (143 atoms): 198 s on 16 vCPUs (Intel Xeon 6975P-C).", "rev-vdW-DF2 points that relax a cluster, with the search for lower states, in the DFT code (143 atoms): 264 s on 16 vCPUs (AMD EPYC 9755)."]}